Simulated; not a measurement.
{"series": "Ordered monolayers: R = undecyl; bare AlN(10-10); 4.32 molecules per nm²", "what_changes": "the head", "about": "These values are gathered from the members' own records, and the series may have further members that aren't given here. A pair of members is compared in the methods that have both. The methods disagree on it if two put it in opposite orders, each by more than any stated margin, and it's otherwise too close to tell if one is within that margin. Signs are counted likewise. A percentage is null where the mean size is within the margin. Agreement between methods doesn't show that they're right.", "quantities": [{"quantity": "the energy of the equation, per molecule, in eV", "members": [{"member": "R–COOH → RCOO* + H*", "rev-vdW-DF2": -4.77, "r²SCAN+rVV10": -4.98, "optB88-vdW": -5.27, "BEEF-vdW": -4.6}, {"member": "R–PO(OH)₂ → RPO₃H* + H*", "note": "Protons moved as it relaxed. In each cell the molecules have given 4 to the face, where by the equation they give 2. The values are of the relaxed structure. The molecules have pulled 1 Al a cell out of the face, so they may go on to etch it.", "rev-vdW-DF2": -6.42, "r²SCAN+rVV10": -6.83, "optB88-vdW": -7.0, "BEEF-vdW": -5.98}, {"member": "R–SH → RS* + H*", "rev-vdW-DF2": -3.81, "r²SCAN+rVV10": -3.99, "optB88-vdW": -4.24, "BEEF-vdW": -3.36}], "agreement": {"margin": 0.1, "r²SCAN+rVV10 against rev-vdW-DF2": {"on_each_member's_sign": {"agree": 3, "disagree": 0}, "on_each_pair's_order": {"agree": 3, "disagree": 0}, "mean_difference": -0.267, "mean_absolute_difference_as_percent_of_the_mean_size": 5.3, "mean_absolute_difference_in_changes_between_members_as_percent_of_their_mean_size": 8.8}, "optB88-vdW against rev-vdW-DF2": {"on_each_member's_sign": {"agree": 3, "disagree": 0}, "on_each_pair's_order": {"agree": 3, "disagree": 0}, "mean_difference": -0.503, "mean_absolute_difference_as_percent_of_the_mean_size": 10.1, "mean_absolute_difference_in_changes_between_members_as_percent_of_their_mean_size": 5.7}, "BEEF-vdW against rev-vdW-DF2": {"on_each_member's_sign": {"agree": 3, "disagree": 0}, "on_each_pair's_order": {"agree": 3, "disagree": 0}, "mean_difference": 0.353, "mean_absolute_difference_as_percent_of_the_mean_size": 7.1, "mean_absolute_difference_in_changes_between_members_as_percent_of_their_mean_size": 10.7}}}, {"quantity": "the change of work function, in eV"}]}